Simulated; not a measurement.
{"property": "segregation of a dopant, solute or vacancy to a planar fault", "host": "ZnO", "host_structure": "wurtzite", "fault": "prismatic stacking fault on (1 1 -2 0), with a shift of 1/2[1 -1 0 1]", "guest": "Br on a site of O, at a charge of +1", "series": ["Guests on sites of O at the prismatic stacking fault on (1 1 -2 0), with a shift of 1/2[1 -1 0 1] in wurtzite ZnO"], "definition": "A segregation energy is that of the cell with the guest at a site, less that with it at the reference, 12.2 Å from the fault's middle. A negative one means that the fault binds the guest. The cell has a uniform background of opposite charge, and no free carriers. The record is for this charge alone, which needn't be the stable one.", "method": "r²SCAN, with plane waves and PAW, in a fixed periodic cell of 240 sites, in which the faults lie 24 Å apart and the guest 10.4 Å from its images. The learned potential PET-MAD, which knows no charge, relaxed 24 starts, with the guest or its neighbours pushed off each site. r²SCAN relaxed every atom, from each ideal site and from a form off it, shaken and without symmetry. The plane waves faded out smoothly about a cutoff of 540 eV, with Gaussian smearing of 0.01 eV, and energies are taken to zero width. The k-mesh was 2×2×1, shifted off Γ. The DFT code's search for lower electronic states ran on each final structure, and included magnetic ones. HSE06 and PBEsol repeated the main sites as single points on r²SCAN's structures, at 510 and 510 eV. The structures were scaled by 0.999 for PBEsol, which brings the pure host to that functional's own volume. There is no spin–orbit coupling, and no vibration or temperature. Neighbours are listed out to 2.40 Å, or to 1.22 times the nearest one's distance if that is more.", "known_errors": "No segregation energy has been checked against a measurement. Wider or longer cells moved ten guests' energies by 0.003 eV (3%) on average, and at most by 0.019. A search with about three times the starts, and harder shakes, changed one of 32 cases drawn at random by over 0.01 eV: an interstitial H, by 0.08. None of those guests had a lone pair.", "segregation_energy_on_the_site_nearest_the_fault's_middle_eV": {"r2SCAN": -0.453, "HSE06": -0.441, "PBEsol": -0.397}, "agreement": "The methods agree on the sign. They span 0.056, or 13% of their mean size.", "sites": [{"height_ang": -0.93, "segregation_energy_eV": {"r2SCAN": -0.453, "HSE06": -0.441, "PBEsol": -0.397}, "r2SCAN": {"without_the_guest": {"neighbours_ang": "1 Zn at 1.936, 1 Zn at 1.970, 1 Zn at 1.975, 1 Zn at 2.062", "bader_charge_e": -1.29}, "neighbours_ang": "2 Zn at 2.455, 1 Zn at 2.527, 1 Zn at 2.949", "move_off_the_site_ang": 0.64, "bader_charge_e": -0.58, "gap_on_a_mesh_that_misses_the_band_edges_eV": 2.0}}, {"height_ang": -2.54, "segregation_energy_eV": {"r2SCAN": 0.186, "HSE06": 0.199, "PBEsol": 0.179}, "r2SCAN": {"without_the_guest": {"neighbours_ang": "1 Zn at 1.932, 2 Zn at 1.973, 1 Zn at 1.976", "bader_charge_e": -1.29}, "neighbours_ang": "1 Zn at 2.380, 1 Zn at 2.471, 1 Zn at 2.482, 1 Zn at 2.489", "move_off_the_site_ang": 0.03, "bader_charge_e": -0.54, "gap_on_a_mesh_that_misses_the_band_edges_eV": 1.99}}, {"height_ang": 4.15, "segregation_energy_eV": {"r2SCAN": -0.032}, "r2SCAN": {"without_the_guest": {"neighbours_ang": "2 Zn at 1.969, 2 Zn at 1.976", "bader_charge_e": -1.29}, "neighbours_ang": "1 Zn at 2.460, 1 Zn at 2.465, 2 Zn at 2.495", "move_off_the_site_ang": 0.03, "bader_charge_e": -0.56, "gap_on_a_mesh_that_misses_the_band_edges_eV": 1.98}}, {"height_ang": -5.77, "segregation_energy_eV": {"r2SCAN": -0.004}, "r2SCAN": {"without_the_guest": {"neighbours_ang": "3 Zn at 1.970, 1 Zn at 1.979", "bader_charge_e": -1.29}, "neighbours_ang": "1 Zn at 2.464, 2 Zn at 2.471, 1 Zn at 2.500", "move_off_the_site_ang": 0.01, "bader_charge_e": -0.56, "gap_on_a_mesh_that_misses_the_band_edges_eV": 1.97}}, {"height_ang": 10.62, "segregation_energy_eV": {"r2SCAN": 0.0}, "r2SCAN": {"without_the_guest": {"neighbours_ang": "3 Zn at 1.971, 1 Zn at 1.979", "bader_charge_e": -1.29}, "neighbours_ang": "3 Zn at 2.467, 1 Zn at 2.501", "move_off_the_site_ang": 0.01, "bader_charge_e": -0.56, "gap_on_a_mesh_that_misses_the_band_edges_eV": 1.93}}, {"height_ang": 12.24, "role": "the reference", "stands_at_eV": 0.0, "r2SCAN": {"without_the_guest": {"neighbours_ang": "3 Zn at 1.971, 1 Zn at 1.979", "bader_charge_e": -1.29}, "neighbours_ang": "3 Zn at 2.467, 1 Zn at 2.501", "move_off_the_site_ang": 0.01, "bader_charge_e": -0.56, "gap_on_a_mesh_that_misses_the_band_edges_eV": 1.93}}], "clean_fault_r2SCAN": {"energy_mJ_per_m2": 522, "expansion_along_the_normal_ang": 0.215, "volume_for_each_site_ang3": 11.92}, "perfect_crystal_r2SCAN": {"space_group": "P6_3mc (186)", "unstrained_cell_to_which_the_indices_refer": {"a_ang": 3.236, "b_ang": 3.236, "c_ang": 5.212, "alpha": 90.0, "beta": 90.0, "gamma": 120.0}, "bulk_modulus_at_fixed_shape_and_sites_GPa": 150, "unstrained_gap_eV": 1.26}, "structures_r2SCAN": {"about": "The atoms are those nearest the guest, in Å from it, with z along the fault's normal.", "cell_ang": [[10.423, 0.0, 0.0], [0.0, 11.208, 0.0], [-2.606, 0.0, 24.482]], "at_a_height_of_-0.93_ang": ["Br 0.000 0.000 0.000", "Zn -0.862 0.538 -2.234", "Zn -0.903 -0.901 2.099", "Zn 2.447 -0.591 -0.225", "Zn -0.747 -2.850 -0.120", "O -0.063 2.290 -1.964", "O -0.065 -2.647 1.662", "Zn -0.654 3.073 -0.274", "O 2.672 -0.655 1.697", "O 2.633 0.306 -1.884", "O -2.774 -0.685 1.704", "O -2.748 0.279 -1.866", "Zn -3.274 -0.643 -0.230", "O -0.049 0.230 3.366", "O -0.045 3.025 1.618", "Zn 1.919 2.157 -1.870", "O -0.056 -0.619 -3.521", "Zn 1.944 -2.558 1.653"], "at_the_reference": ["Br 0.000 0.000 0.000", "Zn -0.835 -2.319 0.000", "Zn -0.839 1.144 2.020", "Zn -0.839 1.144 -2.020", "Zn 2.501 -0.013 0.001", "Zn -3.262 -0.012 0.000", "O 2.660 0.946 -1.667", "O 2.660 0.946 1.669", "O 2.660 -1.938 0.001", "O -0.036 2.860 1.674", "O -0.036 2.860 -1.674", "O -0.033 -2.881 1.655", "O -0.033 -2.881 -1.654", "O -0.028 -0.002 3.329", "O -0.028 -0.002 -3.329", "O -2.731 0.940 1.657", "O -2.731 0.940 -1.658", "O -2.731 -1.925 0.000"]}, "run_times": ["r²SCAN relaxation of the perfect crystal, in the DFT code (4 atoms): 13 s on 8 vCPUs (AMD EPYC).", "a search of a boundary's structures on the learned potential PET-MAD (60 atoms): 88 s on 16 vCPUs (AMD EPYC).", "r²SCAN relaxation of a fault, with single points of it and of the perfect crystal, in the DFT code (60 atoms): 965 s on 16 vCPUs (Intel Xeon).", "a search of a guest's sites and forms on the learned potential PET-MAD (240 atoms): 141 s on 16 vCPUs (Intel Xeon).", "r²SCAN runs of the wide cell without a guest, in the DFT code, 2 runs (240 atoms): 24 to 194 s each on 16 vCPUs (AMD EPYC).", "r²SCAN relaxation and single point of a guest at one site, in the DFT code, 12 runs (240 atoms): 376 to 1,390 s each on 16 vCPUs (AMD EPYC, Intel Xeon, Intel Xeon 6975P-C).", "HSE06 single points on r²SCAN's structures, in the DFT code (240 atoms): 85 s on one H100.", "PBEsol search for the perfect crystal's volume, in the DFT code (4 atoms): 4 s on 8 vCPUs (AMD EPYC).", "PBEsol single points on r²SCAN's structures, in the DFT code, 3 runs (240 atoms): 261 to 378 s each on 16 vCPUs (AMD EPYC, Intel Xeon, Intel Xeon 6975P-C)."]}